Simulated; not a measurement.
{"film": "amorphous In–Ga–Zn oxide (In:Ga:Zn = 2:1:1)", "defect": "one added F", "series": "Added F atoms in amorphous In–Ga–Zn oxide (In:Ga:Zn = 2:1:1), from site to site", "method": "Plane-wave PAW DFT in our DFT code, at the one k-point (¼, ¼, ¼) and at the film's own fixed lattice. r²SCAN found the structures, with the middle of a smooth cutoff at 330 eV in the searches and then at 540 eV. HSE06, DD-PBE0 and HISS are single points at those structures, at 510 eV. DD-PBE0 has 1/ε∞ = 0.267 of exact exchange, by the film's calculated ε∞, and HISS is a double range-separated hybrid. An even number of electrons was relaxed without spin, and then tested for a lower magnetic state in r²SCAN, but not in the hybrids. \"HSE06, relaxed\" is no single point, but has each structure converged again in HSE06. At each charge DFT relaxed starting structures about the site. Where a first round of those gave a form of the wanted sort, with an even number of electrons, a learned potential proposed more. The lowest form of that sort was taken, which needn't be the lowest in the cell. Where hops were searched, it then settled, step by step, into any lower minimum that it reaches with its charge kept, either over less than 0.2 eV or, if that minimum is no hop away, by a way no higher than its lowest hop. The film wasn't annealed about it. Only the ion F⁻ was searched, between the film's atoms or in the place of an O that it pushes out. The first starts lay within about 3.5 Å of the chosen O, and were followed wherever they relaxed to. A hop moves the defect by over 1.5 Å, or changes which anions are bonded to each other. It keeps its charge all the way, and in r²SCAN has a barrier back of at least 0.15 eV. Ways on which the charge leaves for a band weren't aimed at, and don't count. A move of under 2.5 Å counts only if the ion both loses a metal and gains one. Changing places with an O was hardly searched. A hop may only cross the void that it's in, and leaving that can take several times as much, so the lowest doesn't show how mobile it is. A hop's barrier is r²SCAN's highest saddle over the start, with no zero-point energy or correction for images. Where it has several, those within 0.1 eV of that one were tested too, and some lower ones, as where its prefactor is large. Its rate adds the waiting time over any of them that lengthens the wait by a quarter or more in some method. An untested one may still be the slowest. A rate is along that one way, and counts no time in any minimum but the start. A hop's end may fall further. A single hop may be undone, so these aren't the activation energies of diffusion. Climbing-image nudged elastic bands (NEBs) ran towards the likeliest neighbouring minima. A saddle was sought at each hump, and any that converged was relaxed down both sides, until saddles, or NEBs with no hump, joined the two ends, or a few rounds had run. The lowest hops found are given, with each sort of end in turn. Rates are from harmonic transition-state theory with quantum modes and no thermal expansion, times Skodje and Truhlar's tunnelling factor for a parabolic barrier. A prefactor is one saddle's rate divided by exp(−barrier/kT), so it includes the zero-point energy, which the barrier leaves out. Every method's rate has r²SCAN's prefactor, in which any other mode within 15 cm⁻¹ of zero counts as 15. The modes are the whole cell's, at the lower cutoff. Structures and charges are r²SCAN's. A way that was still unjoined after a few rounds of NEBs was dropped, unless those put it under every joined hop, in which case more were run. In, Ga and Zn count as bonded to O, F or N within 2.65, 2.35 and 2.5 Å, and to Cl within 0.35 more. Two anions are bonded within 2.1 Å, or 2.3 with Cl. A metal's count of O leaves out an added O₂. Its bond to O is broken or made if it passes that length by 0.15 Å on both sides.", "film's_making": "The film is modelled by 8 cubic, periodic and stoichiometric cells of 171 atoms, with no surface and no hydrogen of their own. A learned potential cooled each from a melt, at 10 K/ps from 1,900 to 700 K, at no pressure. r²SCAN relaxed the cells to zero pressure, though a cube keeps a shear stress of about 1 GPa, and aged them: it put a vacancy (neutral, and +2) or a proton at each O, or a hydride beside each metal atom, relaxed, undid that and relaxed again, and kept any form that was over 0.04 eV lower with no O–O or metal–metal bond. A wider search can still find lower ones. A sputtered or ALD film isn't made so, and its structure may differ.", "known_errors": "At 14 sites of seven such defects in two compositions, r²SCAN's search was repeated with about twice the starts and paths. Two, of F and Cl in an O's place, found lower starts and hadn't ended. Of the others' 14 lowest barriers, eight stayed within 0.05 eV, and six fell, by 3 to 23%, so a lower hop is often missed. Converged again in cells four times as large, in r²SCAN at the lower cutoff, 13 barriers moved by 0.06 eV (root mean square; 4% of their mean), and one of them by about 20%. Another, which moves 26 atoms, didn't converge there. At the same structures, 94 r²SCAN barriers, none of them O₂'s, differed in VASP by 0.05 eV (root mean square; 4% of their mean), and the oxide ion's by 9%. Against the RPA at the same structures, 131 barriers of F, Cl, N₂ and the oxide ion differed by 8% in r²SCAN, 4% in HSE06, 5% in DD-PBE0 and 14% in HISS (root mean squares, over their mean of 1.3 eV). These defects' prefactors weren't tested, and nor was the harmonic approximation.", "lab_check": "We know of no measured barrier or rate that is surely this defect's, so these values are unchecked.", "cell": {"atoms": "In36 Ga18 Zn18 O99", "side_Å": 12.94, "film's_density_g/cm³": 6.1}, "site": "cell 8, site 147, an O that was chosen at random, apart from its cell's others", "charges": [{"charge": "−1", "start": {"it_is": "a fluoride ion", "its_anions": [{"atom": "F", "its_metals_(and_how_many_O_each_has)": "Zn at 1.96 Å (4 O), Zn at 2.03 Å (4 O)", "Bader_charge_e": -0.78}]}, "search": "21 relaxations at neighbouring places, 19 NEBs and 19 saddles, some of which may be the same", "hops": [{"hop": "F moves to another place", "its_move_Å": 4.57, "its_metals": {"kept": "none", "lost": "Zn2", "gained": "In2"}, "saddles_on_the_way": 2, "film's_change": {"furthest_move": "F by 4.57 Å", "move_over_0.5_Å": "1 F and 2 O", "bonds_broken": "3 In–O, 1 Ga–O and 1 Zn–O", "bonds_made": "2 In–O"}, "saddle": {"its_unstable_mode_moves_most": "F", "its_anions": [{"atom": "F", "its_metals_(and_how_many_O_each_has)": "In at 2.23 Å (6 O)", "Bader_charge_e": -0.82}], "atoms_within_3.5_Å_of_the_moving_F_xyz": "F 0.00 0.00 0.00; In -0.38 -1.99 -0.94; Ga 0.92 2.18 0.48; O 1.36 0.97 1.84; O -0.20 -0.56 -2.56; O 1.74 -2.04 -0.48; O -2.26 -1.65 -0.11; O 0.50 2.49 -1.33; In 2.76 -0.50 0.64; Zn -0.50 1.37 -2.52; O 2.88 1.12 -0.75; O -2.19 -0.01 2.38; In -0.36 0.44 3.23; O 0.33 -1.64 3.04", "imaginary_wavenumber_cm⁻¹": 85}, "end": {"it_is": "a fluoride ion", "its_anions": [{"atom": "F", "its_metals_(and_how_many_O_each_has)": "In at 2.24 Å (6 O), In at 2.35 Å (4 O)", "Bader_charge_e": -0.82}]}, "end_over_the_start_eV": {"r²SCAN": 0.49, "HSE06": 0.39, "DD-PBE0": 0.36, "HISS": 0.08}, "barrier_eV": {"r²SCAN": 0.93, "HSE06": 1.03, "DD-PBE0": 1.04, "HISS": 1.1, "HSE06, relaxed": 1.03}, "barrier's_range_across_methods": {"eV": 0.17, "percent_of_their_mean": 16}, "zero-point_change_eV": -0.04, "rates": {"100 °C": {"prefactor_THz": 190.0, "log10_of_the_rate_per_second": {"r²SCAN": 1.7, "HSE06": 0.4, "DD-PBE0": 0.2, "HISS": -0.5, "HSE06, relaxed": 0.4}, "range_in_decades": 2.3}, "250 °C": {"prefactor_THz": 180.0, "log10_of_the_rate_per_second": {"r²SCAN": 5.3, "HSE06": 4.3, "DD-PBE0": 4.2, "HISS": 3.7, "HSE06, relaxed": 4.4}, "range_in_decades": 1.6}, "400 °C": {"prefactor_THz": 180.0, "log10_of_the_rate_per_second": {"r²SCAN": 7.3, "HSE06": 6.5, "DD-PBE0": 6.4, "HISS": 6.0, "HSE06, relaxed": 6.6}, "range_in_decades": 1.3}}, "notes": ["At the end, relaxing in HSE06 led to another structure, with a move of 0.5 Å, so that has no value."]}, {"hop": "F moves to another place", "its_move_Å": 2.47, "its_metals": {"kept": "none", "lost": "Zn2", "gained": "Ga"}, "saddles_on_the_way": 1, "film's_change": {"furthest_move": "F by 2.47 Å", "move_over_0.5_Å": "1 F, 3 O and 1 Ga", "bonds_broken": "1 In–O, 2 Ga–O and 1 Zn–O", "bonds_made": "1 Ga–O and 1 Zn–O"}, "saddle": {"its_unstable_mode_moves_most": "F", "its_anions": [{"atom": "F", "its_metals_(and_how_many_O_each_has)": "Ga at 1.91 Å (5 O)", "Bader_charge_e": -0.81}], "atoms_within_3.5_Å_of_the_moving_F_xyz": "F 0.00 0.00 0.00; Ga -0.27 -0.34 -1.86; O -1.55 1.03 1.71; O -0.11 -2.19 -1.28; O -0.82 1.59 -1.84; O 1.70 0.37 -2.01; In -2.51 1.02 -0.28; Ga -2.06 -0.85 1.94; O -2.32 -0.66 -1.73; Zn 2.95 -0.20 -0.64; Zn -0.32 2.57 1.71; O 1.00 3.00 0.28; In 1.16 2.40 -1.75; O -1.83 -2.57 1.26", "imaginary_wavenumber_cm⁻¹": 90}, "end": {"it_is": "a fluoride ion", "its_anions": [{"atom": "F", "its_metals_(and_how_many_O_each_has)": "Ga at 1.81 Å (3 O)", "Bader_charge_e": -0.79}]}, "end_over_the_start_eV": {"r²SCAN": 0.1, "HSE06": -0.04, "DD-PBE0": -0.06, "HISS": -0.25, "HSE06, relaxed": -0.04}, "barrier_eV": {"r²SCAN": 1.03, "HSE06": 1.13, "DD-PBE0": 1.14, "HISS": 1.19, "HSE06, relaxed": 1.13}, "barrier's_range_across_methods": {"eV": 0.15, "percent_of_their_mean": 14}, "zero-point_change_eV": -0.02, "rates": {"100 °C": {"prefactor_THz": 18.0, "log10_of_the_rate_per_second": {"r²SCAN": -0.7, "HSE06": -2.0, "DD-PBE0": -2.1, "HISS": -2.8, "HSE06, relaxed": -2.0}, "range_in_decades": 2.1}, "250 °C": {"prefactor_THz": 18.0, "log10_of_the_rate_per_second": {"r²SCAN": 3.3, "HSE06": 2.4, "DD-PBE0": 2.3, "HISS": 1.8, "HSE06, relaxed": 2.4}, "range_in_decades": 1.5}, "400 °C": {"prefactor_THz": 18.0, "log10_of_the_rate_per_second": {"r²SCAN": 5.5, "HSE06": 4.8, "DD-PBE0": 4.7, "HISS": 4.4, "HSE06, relaxed": 4.8}, "range_in_decades": 1.2}}}], "barriers_of_the_other_hops_that_were_found,_in_r²SCAN_at_the_lower_cutoff_eV": [1.04, 1.88, 2.01, 2.06]}], "note_on_the_runs": "A run of rough relaxations has up to four, with the time of all and the steps of the longest.", "run_times": ["rough r²SCAN relaxations of a search, in our DFT code, 6 runs (172 atoms): 156 to 1,458 s each on 4 vCPUs (AMD EPYC, Intel Xeon).", "rough r²SCAN bands, with their saddles and descents, in our DFT code, 19 runs (172 atoms): 516 to 3,876 s each on 4 vCPUs (AMD EPYC, Intel Xeon).", "r²SCAN saddle search and single point, in our DFT code, 2 runs (172 atoms): 275 to 348 s each on 8 vCPUs (AMD EPYC, Intel Xeon).", "single points in HSE06, DD-PBE0, HISS, with the search for lower states, in our DFT code, 4 runs (172 atoms): 39 to 45 s each on one H100.", "HSE06 saddle search and single point, in our DFT code, 2 runs (172 atoms): 36 to 50 s each on one H100.", "r²SCAN relaxation and single point, in our DFT code, 2 runs (172 atoms): 361 to 509 s each on 8 vCPUs (Intel Xeon).", "HSE06 relaxation and single point, in our DFT code, 2 runs (172 atoms): 28 to 46 s each on one H100.", "the whole cell's rough r²SCAN force constants, by finite differences, in our DFT code, 3 runs (172 atoms): 216 to 226 s each on one H100."]}